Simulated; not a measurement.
{"formula": "Pd7AlGe2", "space_group": "I4/mmm", "property": "Bader charges", "method": {"name": "r²SCAN, with Bader's analysis of the density", "program": "our DFT code", "known_error": "In our tests on over 100 crystals, our DFT code's and VASP's mean charges of an element differed by 0.01 e in the median, and by about 0.3 e at most, in perchlorates, where our DFT code's match a calculation with all the electrons."}, "notes": ["Sites are numbered by element in the order of the structure's list, and are given only where an element's atoms differ by 0.05 e or more.", "A Bader charge is not an oxidation state: in a salt it's usually smaller, and in an alloy it also counts how the atoms share the space.", "Our own script averages the atoms' charges, and gives any maximum of the density on a bond between two like atoms of a non-metal or metalloid to those atoms.", "Electrons between the atoms, as in an electride, count as an atom's unless the density has a maximum there."], "structure": {"cell": {"a": 4.002, "c": 19.489}, "sites": [["Pd", "2a", 0, 0, 0], ["Pd", "4d", 0, 0.5, 0.25], ["Pd", "8g", 0, 0.5, 0.096], ["Al", "2b", 0, 0, 0.5], ["Ge", "4e", 0, 0, 0.1713]], "relaxed_in": "r²SCAN", "starting_structure": "a guess, made by putting other elements into a known structure and scaling its cell"}, "values": {"mean_charges_e": {"Pd": -0.38, "Al": 1.69, "Ge": 0.5}, "charges_of_unlike_sites_e": {"Pd1": -0.46, "Pd2": -0.22, "Pd3": -0.45}, "mean_basin_volumes_Å3": {"Pd": 17.5, "Al": 7.7, "Ge": 12.8}}, "ground_state": {"method": "r²SCAN", "program": "our DFT code", "energy_above_hull_meV_per_atom": 33, "magnetic_order": "none"}, "run_times": {"this_property": ["Our DFT code, r²SCAN single point with Bader charges (10 atoms, 576 k-points): 21 s on 4 vCPUs (AMD EPYC)."]}}